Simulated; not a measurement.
{"reaction": "SiCl4 + Al(N(CH3)2)3 → SiCl3N(CH3)2 + Al(N(CH3)2)2Cl", "what": "Exchange of ligands in the gas: Cl on Si changes places with N(CH3)2 on the Al of Al(N(CH3)2)3.", "about": "One reaction of two uncharged molecules in the gas. The first is a precursor for atomic layer or chemical vapour deposition, a fragment of one or the product of its earlier exchanges, and the other a co-reactant, etchant, by-product or radical that it may meet. Such reactions run where doses overlap, and are only analogues of those on a surface. The reaction was listed by rule, so the same pair may react faster in another way, and its molecules may never have been made. Each is taken as a monomer, though some, such as BH3 and many of Al's, dimerise. Formulas show which atoms are joined, and no multiple bonds.", "method": {"program": "PySCF 2.15.1, in Gaussian basis sets with density fitting. Elements beyond Kr have scalar-relativistic core potentials, and lighter ones no relativity.", "search": "The learned potential OrbMol-v2 searched each molecule's shapes, conformers and spins. It sought the path from random guesses with the bonds half made, and by drawing the free molecules together, and followed each saddle down on both sides. Isomers of one complex are taken to interconvert freely.", "structures": "The lowest few forms of each molecule and the lowest path's saddles were relaxed in ωB97X-D3(BJ), in def2-TZVP with def2-SVP on C and H. So were that path's intermediates, and the reactants' complex and the deepest one where the potential binds them by over 34 kJ/mol, in one whole spin. That functional also gave the harmonic vibrations (by finite differences), the dipoles, the Mayer bond orders and the Hirshfeld charges, whose free atoms are spherical, spin-restricted Hartree–Fock ones.", "energies": "Single points on those structures in def2-TZVPD, with no counterpoise correction. ωB97M-V is the main method, and each molecule has the spin that is lowest in it. Open shells are unrestricted, and so is a singlet saddle, pair's complex or molecule with a partly filled d shell, where ωB97X-D3(BJ) finds that lower. Those states were tested for stability only in that functional, from which the others start. The d⁰ molecules of Cr, Ru and Os were tested too, unless a doubt says otherwise, but are taken as open shells only where all four functionals prefer that by 8 kJ/mol or more, since exact exchange favours it. Other singlet molecules are restricted and untested. r²SCAN has no exact exchange, and usually puts barriers too low. Spin–orbit coupling is left out, but for the levels of free O, OH and halogen atoms, which are from separate first-order PBE0 runs in our DFT code.", "thermal_terms": "Ideal gases at 1 bar, of rigid rotors with unscaled harmonic vibrations, each in one conformer. The entropy of modes under about 100 cm⁻¹ is damped by Grimme's formula. All the methods share these terms.", "rates": "Transition-state theory from the free reactants over each saddle, with Eckart's tunnelling. That is in series with their meeting, as hard spheres 5 Å across, and with the products' parting, by detailed balance with such a meeting (or for a single product, with its falling apart at kT/h). They're forward rates, in the limit of high pressure, with any complex in a steady state. An error of 10 kJ/mol changes one eightfold at 300 °C. The shared entropies' error can be tenfold too, and isn't in the spread."}, "known_errors": ["Against measurements on small molecules, ωB97M-V missed three of our five marks. Its reaction enthalpies are off by 7 kJ/mol on average (8%) in 27 cases with no transition metal, which passed, and by 20 (24%) in 14 with one, which missed. Its 16 rates of abstraction are off threefold on average, which passed. Its 12 other rates are off twentyfold, and their changes between like cases by 106%, which missed. The worst are its only two of transition metals: Ti(NMe2)4 with NH3 is ten million times too slow, for no known reason, and Fe(CO)4 with H2, which changes spin, 20,000 times too fast. Its 20 activation energies are off by 7 kJ/mol (42%), which missed. In that order CCSD(T), which lacks that Ti case, is off by 6%, 16%, elevenfold, eightfold and 21%. Four more cases have no calculated rate. Nearly all the rates are of silanes and germanes, and none is of Mo, W, Ru, Rh or Ir, nor of an exchange between centres, a silylation, an addition to an oxo or a transfer of O.", "In 47 random cases with a rate, most of them small, a separate search from other random starts gave one over ten times higher in 1 (2%), by 300,000 times, and over ten times lower in 2.", "DFT refines only the potential's lowest saddle for a stage, unless that fails. "], "molecules": {"SiCl4": {"spin": "singlet", "reacting_bonds": ["Si–Cl 2.02 Å, order 1.25"], "charges_e": ["Si +0.34"], "dipole_D": 0.01, "symmetry_number": 12}, "Al(N(CH3)2)3": {"spin": "singlet", "reacting_bonds": ["Al–N 1.78 Å, order 1.11"], "charges_e": ["Al +0.58"], "dipole_D": 0.0, "symmetry_number": 6}, "SiCl3N(CH3)2": {"spin": "singlet", "reacting_bonds": ["Si–N 1.68 Å, order 1.27"], "charges_e": ["Si +0.38"], "dipole_D": 2.63, "symmetry_number": 1}, "Al(N(CH3)2)2Cl": {"spin": "singlet", "reacting_bonds": ["Al–Cl 2.10 Å, order 1.13"], "charges_e": ["Al +0.57"], "dipole_D": 2.26, "symmetry_number": 2}}, "reaction_enthalpy_at_298_K_kJ_mol": {"ωB97M-V": -72.8, "PW6B95-D3(BJ)": -71.2, "PBE0-D3(BJ)": -73.0, "r²SCAN-D4": -70.5, "range": "2.5 kJ/mol, 3% of their mean size", "signs": "agree"}, "of_which_zero_point_kJ_mol": 2.6, "reaction_entropy_at_298_K_J_mol_K": 38.5, "ωB97M-V_reaction_free_energy_at_1_bar_kJ_mol": {"100 °C": -86.9, "200 °C": -90.4, "300 °C": -93.7, "400 °C": -97.0}, "paths": [{"whole_spin": "singlet", "tries": 208, "path": "The lowest found. A lower one may exist.", "stages": [{"saddle_between": "the reactants' complex and the products' complex, by descents on the potential, whose saddle is like this one", "imaginary_mode_cm-1": "108i", "enthalpy_over_the_free_reactants_at_298_K_kJ_mol": {"ωB97M-V": 5.8, "PW6B95-D3(BJ)": 3.8, "PBE0-D3(BJ)": 7.1, "r²SCAN-D4": 12.1, "range": "8.3 kJ/mol, of values near zero", "signs": "agree"}, "of_which_zero_point_kJ_mol": 3.7, "entropy_at_298_K_J_mol_K": -176.8, "parting": ["Si–Cl 2.07 Å, order 1.06", "Al–N 1.83 Å, order 0.91"], "forming": ["Si–N 2.87 Å, order 0.13", "Al–Cl 2.61 Å, order 0.29"], "charge_on_the_first_reactants_atoms_e": 0.16, "structure_Å": "Cl 0.00 0.00 0.00; Si -0.42 1.34 1.45; Cl 1.20 2.16 2.43; Cl -1.95 0.86 2.67; Cl -1.08 2.97 0.41; Al 1.26 0.34 4.29; C -0.18 -1.88 3.13; H -0.57 -2.23 2.16; H 0.26 -2.76 3.65; H -1.05 -1.54 3.72; N 0.78 -0.81 2.94; C 1.93 -1.31 2.19; H 2.57 -1.99 2.79; H 2.56 -0.48 1.83; H 1.60 -1.87 1.30; C 0.30 2.20 6.12; H 0.37 2.12 7.23; H 1.24 2.64 5.77; H -0.51 2.91 5.89; N 0.07 0.90 5.50; C -1.16 0.31 5.96; H -1.31 -0.69 5.52; H -2.05 0.92 5.70; H -1.17 0.19 7.06; C 4.10 0.85 3.88; H 4.86 0.05 3.96; H 3.81 0.91 2.82; H 4.61 1.81 4.13; N 2.97 0.62 4.74; C 3.34 0.66 6.14; H 4.11 -0.11 6.38; H 3.77 1.64 6.43; H 2.47 0.47 6.78"}]}], "rates": {"°C": [100, 200, 300, 400], "log10_rate_constant_cm3_per_molecule_and_s": {"ωB97M-V": [-16.6, -16.3, -16.1, -15.9], "PW6B95-D3(BJ)": [-16.3, -16.1, -15.9, -15.8], "PBE0-D3(BJ)": [-16.7, -16.4, -16.2, -16.0], "r²SCAN-D4": [-17.4, -17.0, -16.7, -16.4], "range": [1.1, 0.9, 0.8, 0.6]}, "ωB97M-V_log10_chance_per_collision": [-6.9, -6.7, -6.6, -6.4], "ωB97M-V_limited_at_300_°C_by": "a saddle", "ωB97M-V_tunnelling_factor_at_the_highest_saddle": [1.0, 1.0, 1.0, 1.0]}, "run_times": ["search over shapes, conformers and spins, with the learned potential OrbMol-v2, 3 runs (5 to 20 atoms): 10 to 57 s each on 4 vCPUs (AMD EPYC, Intel Xeon).", "ωB97X-D3(BJ) relaxations and vibrations, and single points in four functionals, in PySCF, 3 runs (5 to 20 atoms): 105 to 1,005 s each on 8 vCPUs (AMD EPYC).", "search over shapes, conformers and spins, with the learned potential OrbMol-v2 (28 atoms): 123 s on 16 vCPUs (AMD EPYC).", "ωB97X-D3(BJ) relaxations and vibrations, and single points in four functionals, in PySCF (28 atoms): 1,302 s on 16 vCPUs (AMD EPYC).", "search for a reaction's path, with the learned potential OrbMol-v2, 2 runs (33 atoms): 926 to 2,241 s each on 16 vCPUs (AMD EPYC, Intel Xeon).", "ωB97X-D3(BJ) saddle search and vibrations, and single points in four functionals, in PySCF (33 atoms): 4,080 s on 32 vCPUs (AMD EPYC).", "ωB97X-D3(BJ) relaxation of a complex, in PySCF (33 atoms): 1,471 s on 32 vCPUs (AMD EPYC)."]}